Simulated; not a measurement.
{"series": "Thermal ALD on tetragonal MoSi₂(110) with SiH4", "what_changes": "the metal's precursor", "about": "These values are gathered from the members' own records, and the series may have further members that aren't given here. A pair of members is compared in the methods that have both. The methods disagree on it if two put it in opposite orders, each by more than any stated margin, and it's otherwise too close to tell if one is within that margin. Signs are counted likewise. A percentage is null where the mean size is within the margin. Agreement between methods doesn't show that they're right.", "quantities": [{"quantity": "the lowest temperature at which the film grows, limited or not, in K", "methods_and_checks": ["Our own mean-field simulations of thermal ALD on one face of the film, every 25 °C from 50 to 650 °C, with rate constants from plane-wave DFT: rev-vdW-DF2's structures and vibrations, and each functional's single points. Doses are 10 Pa of the precursor for 2 s and 100 Pa of each co-reactant for 10 s. optB88-vdW is close kin to rev-vdW-DF2, and RPBE has no dispersion, which can give a molecule a false barrier to landing. The model has only the film's own surface and buries free carbon only where a quantity says so, so it can miss the decomposition that ends a real window. It assumes that by-products never return, so that an uphill cycle can run, that a dose of Si or B limits itself, and that just one layer of a compound film can react in a cycle, and mixes freely. It also assumes that H and a co-reactant's own species don't crowd the precursor's, though in DFT's layers they do. Many windows rest on that, so a note gives rev-vdW-DF2's value with shared crowding where it differs. Each cycle has its own list of steps, whose choice can change a carbon-bearing precursor's growth hundreds of times, and decide whether there is any. A full layer can jam, since a step's products need their whole size in it, which can give a false lack of growth. Growth can be very sensitive to those sizes: making one residue 7% smaller cut one cycle's a hundredfold, and giving fragments that differ only in H their own sizes, in place of one, moved some onsets by over 200 K, in several functionals alike. Growth counts as the film's where it's near its composition, the precursor doesn't go on depositing with its residues, and no one foreign solid stays favoured, with over one atom a nm² of its foreign elements on the face, through all the doses (in unlimited growth, the precursor's) of the last cycle, or of most of the last ones where they swing. One usually is after some dose, so a real film may be impure. Growth doesn't count as self-limited where a longer dose of the precursor, or of a co-reactant with Al or Zn, was found to raise the deposit steeply, to several layers. All four functionals put every checked deposition from a halide, a carbonyl or RuO4 too far uphill, by about half of its enthalpy's mean size, so a lack of growth, or etching, may be false even where they agree. This model missed our pass mark against published processes (70% of each outcome right, and temperatures within 50 K, better than guessing their median and 75% in order). So did an earlier version, whose cases guided its changes. It ran at its own doses, on flat faces, and is fitted to no case, but wasn't built blind to any. Growth counted, self-limited or not, at any temperature that the paper tried, unless one foreign solid stayed favoured. The figures are rev-vdW-DF2's. Its new cases are too few for a pass. Of 6 processes that grew the metal, it grew it in 3, but all of those are just old cases with one more dose. In 6 that grew an oxide or a nitride, it grew no metal, but nothing else either. For 7 precursors, its temperatures of decomposition were a mean 219 K from the published ones (42% of the absolute temperature; +162 K with its sign), or 120 K (23%; +40 K) if their carbon can become graphite, against 85 K for guessing their median. Many of the published ones are only upper bounds, and one is disputed. On the old cases, which are no test of the changes, it grew the metal in 19 of the 24 that did (RPBE in 4, and rev-vdW-DF2 in 2 if every adsorbate crowds every other), and wrongly in 3 of the 11 that didn't. It was off by 78 K (16%; +58 K) in 18 lowest reported temperatures of growth, against 47 K for guessing, and by 267 K (50%; +255 K) in 8 of decomposition, or 126 K (24%; +37 K) with graphite, against 86 K. Temperatures outside 50 to 650 °C count as those ends, and without graphite 9 of the 15 precursors didn't decompose below 650 °C. Most of the processes that grew the metal burn the ligands of Ru, Rh or Ir, and none confirms the model's growth from a chloride, or of a silicide or an aluminide. The model also missed our pass mark on published processes for Co, Cu, Ni, Pt, W and four nitrides, with no silicide or aluminide among them. They were listed beforehand, but the model was then changed after runs on closely related cycles, and a few weren't calculated. In rev-vdW-DF2 it grew the metal in 13 of 15 that did (7 if every adsorbate crowds every other, and 4 in RPBE), though two of those were only a Cu precursor's own decomposition. The count stayed at 13 until more of nitrogen's steps were added, which made it 14, but that came after these results had been seen, so the gain is no test. It grew the metal in just 2 of 12 more that had been set aside as poorer tests. It grew a conducting nitride in 2 of 10 that did, and only from 450 °C. Of 28 that gave an oxide, another nitride or nothing, it wrongly grew the conductor in 11 (4 with that crowding), and nothing in 14. With O₂ or O₃ as the only co-reactant, all 12 processes of Co, Cu, Ni and W really gave oxides, but it gave the metal in 7. It was off by a mean 122 K (23% of the absolute temperature; +89 K with its sign) in 11 lowest reported temperatures of growth, most of all on the nitrides, against 79 K for guessing their median. In 11 temperatures of decomposition, many only bounds and none on Cu or Ni, it was off by 264 K (51%; +264 K), or 135 K (26%; +84 K) with graphite, against 66 K. Those figures count as 650 °C the 2 that didn't grow below that, and the 7 that didn't decompose (1 with graphite)."], "members": [{"member": "Mo((CH3)3CN)2(N(CH3)2)2", "note": "None up to 923 K in rev-vdW-DF2, r²SCAN+rVV10, optB88-vdW and RPBE. Any metal from the precursor by itself grows at this compound face's rates, though it would soon cover the face, so such growth may be false. The precursor's carbon has no sink in the model's main runs, so any that stays shuts the face, and limits the growth by assumption. A lack of deposition by the precursor alone, or a window's upper end, is therefore no sign that it's stable. In the other limit, if its carbon can also become graphite with no barrier, which may be too easy, the precursor alone first goes on depositing at 400 °C in rev-vdW-DF2. Only bare C atoms and chains become graphite, so any other fragments can jam the face, and delay that by over 100 K. Near or below the simulated amounts of N*, DFT's layers rebuild the face or react, so their saturation is unsure, and a real face may go on reacting."}, {"member": "Mo(C6H6)2", "note": "None up to 923 K in rev-vdW-DF2, r²SCAN+rVV10, optB88-vdW and RPBE. The precursor's carbon has no sink in the model's main runs, so any that stays shuts the face, and limits the growth by assumption. A lack of deposition by the precursor alone, or a window's upper end, is therefore no sign that it's stable. In the other limit, if its carbon can also become graphite with no barrier, which may be too easy, the precursor alone first goes on depositing at 475 °C in rev-vdW-DF2. Only bare C atoms and chains become graphite, so any other fragments can jam the face, and delay that by over 100 K."}, {"member": "Mo(CO)6", "note": "None up to 923 K in rev-vdW-DF2, r²SCAN+rVV10, optB88-vdW and RPBE. The cycles already deposit from 498 K in rev-vdW-DF2 (solid SiC), 523 K in r²SCAN+rVV10 (solid C) and 498 K in optB88-vdW (solid C), and only the favouring of that solid keeps this from counting. How much of it would form wasn't calculated. Any metal from the precursor by itself grows at this compound face's rates, though it would soon cover the face, so such growth may be false. The precursor's carbon has no sink in the model's main runs, so any that stays shuts the face, and limits the growth by assumption. A lack of deposition by the precursor alone, or a window's upper end, is therefore no sign that it's stable. Only bare C atoms and chains become graphite, so any other fragments can jam the face, and delay that by over 100 K. Growth counts as self-limited at 400 °C in r²SCAN+rVV10, though it's unlimited at a lower temperature. Only thresholds tell the two apart, so it may still rise in step with the dose. In rev-vdW-DF2 at 400 °C a dose converts or removes nearly all of the main solid in the one layer within reach, so with a deeper reach it might go on."}, {"member": "Mo(N(CH3)2)4", "note": "None up to 923 K in rev-vdW-DF2, r²SCAN+rVV10, optB88-vdW and RPBE. The cycles already deposit from 498 K in rev-vdW-DF2 (solid C), 523 K in r²SCAN+rVV10 (solid C) and 473 K in optB88-vdW (solid C), and only the favouring of that solid keeps this from counting. How much of it would form wasn't calculated. Any metal from the precursor by itself grows at this compound face's rates, though it would soon cover the face, so such growth may be false. The precursor's carbon has no sink in the model's main runs, so any that stays shuts the face, and limits the growth by assumption. A lack of deposition by the precursor alone, or a window's upper end, is therefore no sign that it's stable. Only bare C atoms and chains become graphite, so any other fragments can jam the face, and delay that by over 100 K. Only thresholds tell the two apart, so it may still rise in step with the dose."}, {"member": "Mo(PF3)6", "note": "None up to 923 K in rev-vdW-DF2, r²SCAN+rVV10, optB88-vdW and RPBE."}, {"member": "MoBr4", "note": "With shared crowding, 648 K. Any metal from the precursor by itself grows at this compound face's rates, though it would soon cover the face, so such growth may be false. MoBr3 leaves as fast as its vapour pressure in the model allows at 400 to 450 and 500 °C in r²SCAN+rVV10; 375 to 425 °C in optB88-vdW. That rate is an upper bound, and the pressure can be several powers of ten off, so any etching, onset or end of growth there is unsure. At 375 °C in optB88-vdW the cycles don't settle, but swing, and their mean is given. Such swings need the model's uniform layer, and may not be real. Whether the film grows up to 400 °C in rev-vdW-DF2 is reversed if a metal atom can join or leave the film with one halogen, as at a kink.", "rev-vdW-DF2": 698.0, "r²SCAN+rVV10": 773.0, "optB88-vdW": 648.0, "RPBE": 473.0}, {"member": "MoCl4", "note": "With shared crowding, 523 K. That rate is an upper bound, and the pressure can be several powers of ten off, so any etching, onset or end of growth there is unsure.", "rev-vdW-DF2": 473.0, "r²SCAN+rVV10": 548.0, "optB88-vdW": 473.0, "RPBE": 423.0}, {"member": "MoCl5", "note": "None up to 923 K in RPBE. With shared crowding, 473 K. The model keeps such atoms on top, for another dose to remove, so a real film may be less pure, or that solid. MoCl4 leaves as fast as its vapour pressure in the model allows at 50 to 75 °C in optB88-vdW. That rate is an upper bound, and the pressure can be several powers of ten off, so any etching, onset or end of growth there is unsure. Up to 400 °C the film is etched as MoCl4 in only some functionals (375 to 400 °C in RPBE), so that may be their error. In rev-vdW-DF2 at 100 to 400 °C a dose converts or removes nearly all of the main solid in the one layer within reach, so with a deeper reach it might go on.", "rev-vdW-DF2": 548.0, "r²SCAN+rVV10": 748.0, "optB88-vdW": 523.0}, {"member": "MoF5", "note": "With shared crowding, 398 K. Any metal from the precursor by itself grows at this compound face's rates, though it would soon cover the face, so such growth may be false. That rate is an upper bound, and the pressure can be several powers of ten off, so any etching, onset or end of growth there is unsure. At 100 °C in rev-vdW-DF2 the cycles don't settle, but swing, and their mean is given. Such swings need the model's uniform layer, and may not be real. In rev-vdW-DF2 at 175 to 400 °C a dose converts or removes nearly all of the main solid in the one layer within reach, so with a deeper reach it might go on.", "rev-vdW-DF2": 373.0, "r²SCAN+rVV10": 423.0, "optB88-vdW": 348.0, "RPBE": 398.0}, {"member": "MoF6", "note": "With shared crowding, 373 K. At 250 °C rev-vdW-DF2 favours solid MoF3 after MoF6, by 0.34 eV an atom. The model keeps such atoms on top, for another dose to remove, so a real film may be less pure, or that solid. That rate is an upper bound, and the pressure can be several powers of ten off, so any etching, onset or end of growth there is unsure. Near or below the simulated amounts of F*, DFT's layers rebuild the face or react, so their saturation is unsure, and a real face may go on reacting.", "rev-vdW-DF2": 348.0, "r²SCAN+rVV10": 523.0, "optB88-vdW": 348.0, "RPBE": 398.0}, {"member": "MoH2Cp2", "note": "None up to 923 K in rev-vdW-DF2, r²SCAN+rVV10, optB88-vdW and RPBE. As the precursor lands, a ligand already lets go of much of its hold on the metal, so its binding includes that, and its first barriers aren't those of the whole molecule. Whether a search finds such a form is partly chance, and can make similar precursors' binding differ by over 2 eV. The precursor's carbon has no sink in the model's main runs, so any that stays shuts the face, and limits the growth by assumption. A lack of deposition by the precursor alone, or a window's upper end, is therefore no sign that it's stable. In the other limit, if its carbon can also become graphite with no barrier, which may be too easy, the precursor alone first goes on depositing at 575 °C in rev-vdW-DF2. Only bare C atoms and chains become graphite, so any other fragments can jam the face, and delay that by over 100 K."}, {"member": "MoI4", "note": "With shared crowding, none. Any metal from the precursor by itself grows at this compound face's rates, though it would soon cover the face, so such growth may be false. MoI3 leaves as fast as its vapour pressure in the model allows at 400 to 475 °C in rev-vdW-DF2; 425 to 575 °C in r²SCAN+rVV10; 425 to 500 °C in optB88-vdW. That rate is an upper bound, and the pressure can be several powers of ten off, so any etching, onset or end of growth there is unsure. In rev-vdW-DF2 MoI4's dose is over 10,000 times its vapour pressure at 50 to 75 °C, so it would probably just condense there. The model doesn't let it, so any growth there may be false.", "rev-vdW-DF2": 648.0, "r²SCAN+rVV10": 748.0, "optB88-vdW": 648.0, "RPBE": 523.0}, {"member": "MoO2Br2", "note": "None up to 923 K in rev-vdW-DF2, r²SCAN+rVV10 and optB88-vdW. The cycles already deposit from 873 K in rev-vdW-DF2 (solid SiO2), 873 K in optB88-vdW (solid SiO2) and 723 K in RPBE (solid SiO2), and only the favouring of that solid keeps this from counting. How much of it would form wasn't calculated. MoO2Br or SiO leaves as fast as its vapour pressure in the model allows at 550 to 650 °C in rev-vdW-DF2; 500 and 550 to 650 °C in optB88-vdW; 425 to 550 °C in RPBE. That rate is an upper bound, and the pressure can be several powers of ten off, so any etching, onset or end of growth there is unsure.", "RPBE": 773.0}, {"member": "MoO2Cl2", "note": "None up to 923 K in rev-vdW-DF2, r²SCAN+rVV10 and optB88-vdW. The cycles already deposit from 848 K in rev-vdW-DF2 (solid SiO2), 848 K in optB88-vdW (solid SiO2) and 723 K in RPBE (solid SiO2), and only the favouring of that solid keeps this from counting. How much of it would form wasn't calculated. SiO leaves as fast as its vapour pressure in the model allows at 550 to 650 °C in rev-vdW-DF2; 550 to 650 °C in optB88-vdW; 425 to 550 °C in RPBE. That rate is an upper bound, and the pressure can be several powers of ten off, so any etching, onset or end of growth there is unsure. At 400 °C in RPBE the cycles don't settle, but swing, and their mean is given. Such swings need the model's uniform layer, and may not be real.", "RPBE": 773.0}, {"member": "MoOCl4", "note": "None up to 923 K in r²SCAN+rVV10 and RPBE. With shared crowding, 923 K. At 575 °C rev-vdW-DF2 favours solid MoO2 after MoOCl4, by 0.57 eV an atom; and SiO2 after SiH4, by 1.24 eV an atom. The model keeps such atoms on top, for another dose to remove, so a real film may be less pure, or that solid. MoOCl3 or SiO leaves as fast as its vapour pressure in the model allows at 550 to 650 °C in rev-vdW-DF2; 50 and 550 to 650 °C in optB88-vdW; 425 to 525 °C in RPBE. That rate is an upper bound, and the pressure can be several powers of ten off, so any etching, onset or end of growth there is unsure.", "rev-vdW-DF2": 848.0, "optB88-vdW": 848.0}], "agreement": {"margin": 25.0, "all methods but RPBE": {"on_each_member's_sign": {"agree": 7, "disagree": 0}, "on_each_pair's_order": {"agree": 16, "disagree": 0, "too_close_to_tell": 5}}, "all methods": {"on_each_member's_sign": {"agree": 7, "disagree": 0}, "on_each_pair's_order": {"agree": 15, "disagree": 1, "too_close_to_tell": 5}}, "optB88-vdW against rev-vdW-DF2": {"on_each_member's_sign": {"agree": 7, "disagree": 0}, "on_each_pair's_order": {"agree": 19, "disagree": 0, "too_close_to_tell": 2}, "mean_difference": -14.3, "mean_absolute_difference_as_percent_of_the_mean_size": 2.5, "mean_absolute_difference_in_changes_between_members_as_percent_of_their_mean_size": 9.7}, "r²SCAN+rVV10 against rev-vdW-DF2": {"on_each_member's_sign": {"agree": 6, "disagree": 0}, "on_each_pair's_order": {"agree": 10, "disagree": 0, "too_close_to_tell": 5}, "mean_difference": 112.0, "mean_absolute_difference_as_percent_of_the_mean_size": 21.9, "mean_absolute_difference_in_changes_between_members_as_percent_of_their_mean_size": 40.6}, "RPBE against rev-vdW-DF2": {"on_each_member's_sign": {"agree": 5, "disagree": 0}, "on_each_pair's_order": {"agree": 6, "disagree": 1, "too_close_to_tell": 3}, "mean_difference": -65.0, "mean_absolute_difference_as_percent_of_the_mean_size": 18.7, "mean_absolute_difference_in_changes_between_members_as_percent_of_their_mean_size": 71.8}}}, {"quantity": "the lowest temperature at which the precursor by itself goes on depositing its metal, or a carbide, nitride, oxide or phosphide of it, in K", "methods_and_checks": ["Our own mean-field simulations of thermal ALD on one face of the film, every 25 °C from 50 to 650 °C, with rate constants from plane-wave DFT: rev-vdW-DF2's structures and vibrations, and each functional's single points. Doses are 10 Pa of the precursor for 2 s and 100 Pa of each co-reactant for 10 s. optB88-vdW is close kin to rev-vdW-DF2, and RPBE has no dispersion, which can give a molecule a false barrier to landing. The model has only the film's own surface and buries free carbon only where a quantity says so, so it can miss the decomposition that ends a real window. It assumes that by-products never return, so that an uphill cycle can run, that a dose of Si or B limits itself, and that just one layer of a compound film can react in a cycle, and mixes freely. It also assumes that H and a co-reactant's own species don't crowd the precursor's, though in DFT's layers they do. Many windows rest on that, so a note gives rev-vdW-DF2's value with shared crowding where it differs. Each cycle has its own list of steps, whose choice can change a carbon-bearing precursor's growth hundreds of times, and decide whether there is any. A full layer can jam, since a step's products need their whole size in it, which can give a false lack of growth. Growth can be very sensitive to those sizes: making one residue 7% smaller cut one cycle's a hundredfold, and giving fragments that differ only in H their own sizes, in place of one, moved some onsets by over 200 K, in several functionals alike. Growth counts as the film's where it's near its composition, the precursor doesn't go on depositing with its residues, and no one foreign solid stays favoured, with over one atom a nm² of its foreign elements on the face, through all the doses (in unlimited growth, the precursor's) of the last cycle, or of most of the last ones where they swing. One usually is after some dose, so a real film may be impure. Growth doesn't count as self-limited where a longer dose of the precursor, or of a co-reactant with Al or Zn, was found to raise the deposit steeply, to several layers. All four functionals put every checked deposition from a halide, a carbonyl or RuO4 too far uphill, by about half of its enthalpy's mean size, so a lack of growth, or etching, may be false even where they agree. This model missed our pass mark against published processes (70% of each outcome right, and temperatures within 50 K, better than guessing their median and 75% in order). So did an earlier version, whose cases guided its changes. It ran at its own doses, on flat faces, and is fitted to no case, but wasn't built blind to any. Growth counted, self-limited or not, at any temperature that the paper tried, unless one foreign solid stayed favoured. The figures are rev-vdW-DF2's. Its new cases are too few for a pass. Of 6 processes that grew the metal, it grew it in 3, but all of those are just old cases with one more dose. In 6 that grew an oxide or a nitride, it grew no metal, but nothing else either. For 7 precursors, its temperatures of decomposition were a mean 219 K from the published ones (42% of the absolute temperature; +162 K with its sign), or 120 K (23%; +40 K) if their carbon can become graphite, against 85 K for guessing their median. Many of the published ones are only upper bounds, and one is disputed. On the old cases, which are no test of the changes, it grew the metal in 19 of the 24 that did (RPBE in 4, and rev-vdW-DF2 in 2 if every adsorbate crowds every other), and wrongly in 3 of the 11 that didn't. It was off by 78 K (16%; +58 K) in 18 lowest reported temperatures of growth, against 47 K for guessing, and by 267 K (50%; +255 K) in 8 of decomposition, or 126 K (24%; +37 K) with graphite, against 86 K. Temperatures outside 50 to 650 °C count as those ends, and without graphite 9 of the 15 precursors didn't decompose below 650 °C. Most of the processes that grew the metal burn the ligands of Ru, Rh or Ir, and none confirms the model's growth from a chloride, or of a silicide or an aluminide. The model also missed our pass mark on published processes for Co, Cu, Ni, Pt, W and four nitrides, with no silicide or aluminide among them. They were listed beforehand, but the model was then changed after runs on closely related cycles, and a few weren't calculated. In rev-vdW-DF2 it grew the metal in 13 of 15 that did (7 if every adsorbate crowds every other, and 4 in RPBE), though two of those were only a Cu precursor's own decomposition. The count stayed at 13 until more of nitrogen's steps were added, which made it 14, but that came after these results had been seen, so the gain is no test. It grew the metal in just 2 of 12 more that had been set aside as poorer tests. It grew a conducting nitride in 2 of 10 that did, and only from 450 °C. Of 28 that gave an oxide, another nitride or nothing, it wrongly grew the conductor in 11 (4 with that crowding), and nothing in 14. With O₂ or O₃ as the only co-reactant, all 12 processes of Co, Cu, Ni and W really gave oxides, but it gave the metal in 7. It was off by a mean 122 K (23% of the absolute temperature; +89 K with its sign) in 11 lowest reported temperatures of growth, most of all on the nitrides, against 79 K for guessing their median. In 11 temperatures of decomposition, many only bounds and none on Cu or Ni, it was off by 264 K (51%; +264 K), or 135 K (26%; +84 K) with graphite, against 66 K. Those figures count as 650 °C the 2 that didn't grow below that, and the 7 that didn't decompose (1 with graphite)."], "members": [{"member": "Mo((CH3)3CN)2(N(CH3)2)2", "note": "No temperature can be given in rev-vdW-DF2, r²SCAN+rVV10 and RPBE. With shared crowding, 923 K. Any metal from the precursor by itself grows at this compound face's rates, though it would soon cover the face, so such growth may be false. The precursor's carbon has no sink in the model's main runs, so any that stays shuts the face, and limits the growth by assumption. A lack of deposition by the precursor alone, or a window's upper end, is therefore no sign that it's stable. In the other limit, if its carbon can also become graphite with no barrier, which may be too easy, the precursor alone first goes on depositing at 400 °C in rev-vdW-DF2. Only bare C atoms and chains become graphite, so any other fragments can jam the face, and delay that by over 100 K. Near or below the simulated amounts of N*, DFT's layers rebuild the face or react, so their saturation is unsure, and a real face may go on reacting.", "optB88-vdW": 898.0}, {"member": "Mo(C6H6)2", "note": "No temperature can be given in rev-vdW-DF2, r²SCAN+rVV10, optB88-vdW and RPBE. The precursor's carbon has no sink in the model's main runs, so any that stays shuts the face, and limits the growth by assumption. A lack of deposition by the precursor alone, or a window's upper end, is therefore no sign that it's stable. In the other limit, if its carbon can also become graphite with no barrier, which may be too easy, the precursor alone first goes on depositing at 475 °C in rev-vdW-DF2. Only bare C atoms and chains become graphite, so any other fragments can jam the face, and delay that by over 100 K."}, {"member": "Mo(CO)6", "note": "No temperature can be given in RPBE. Any metal from the precursor by itself grows at this compound face's rates, though it would soon cover the face, so such growth may be false. The precursor's carbon has no sink in the model's main runs, so any that stays shuts the face, and limits the growth by assumption. A lack of deposition by the precursor alone, or a window's upper end, is therefore no sign that it's stable. Only bare C atoms and chains become graphite, so any other fragments can jam the face, and delay that by over 100 K.", "rev-vdW-DF2": 498.0, "r²SCAN+rVV10": 523.0, "optB88-vdW": 498.0}, {"member": "Mo(N(CH3)2)4", "note": "No temperature can be given in RPBE. Any metal from the precursor by itself grows at this compound face's rates, though it would soon cover the face, so such growth may be false. The precursor's carbon has no sink in the model's main runs, so any that stays shuts the face, and limits the growth by assumption. A lack of deposition by the precursor alone, or a window's upper end, is therefore no sign that it's stable. Only bare C atoms and chains become graphite, so any other fragments can jam the face, and delay that by over 100 K.", "rev-vdW-DF2": 498.0, "r²SCAN+rVV10": 523.0, "optB88-vdW": 473.0}, {"member": "Mo(PF3)6", "note": "None up to 923 K in rev-vdW-DF2, r²SCAN+rVV10, optB88-vdW and RPBE."}, {"member": "MoBr4", "note": "None up to 923 K in r²SCAN+rVV10. Any metal from the precursor by itself grows at this compound face's rates, though it would soon cover the face, so such growth may be false. MoBr3 leaves as fast as its vapour pressure in the model allows at 400 °C in r²SCAN+rVV10. That rate is an upper bound, and the pressure can be several powers of ten off, so any etching, onset or end of growth there is unsure.", "rev-vdW-DF2": 798.0, "optB88-vdW": 798.0, "RPBE": 648.0}, {"member": "MoCl4", "note": "None up to 923 K in rev-vdW-DF2, r²SCAN+rVV10, optB88-vdW and RPBE."}, {"member": "MoCl5", "note": "None up to 923 K in rev-vdW-DF2, r²SCAN+rVV10, optB88-vdW and RPBE."}, {"member": "MoF5", "note": "None up to 923 K in r²SCAN+rVV10 and RPBE. Any metal from the precursor by itself grows at this compound face's rates, though it would soon cover the face, so such growth may be false. That rate is an upper bound, and the pressure can be several powers of ten off, so any etching, onset or end of growth there is unsure.", "rev-vdW-DF2": 698.0, "optB88-vdW": 698.0}, {"member": "MoF6", "note": "None up to 923 K in rev-vdW-DF2, r²SCAN+rVV10, optB88-vdW and RPBE. Near or below the simulated amounts of F*, DFT's layers rebuild the face or react, so their saturation is unsure, and a real face may go on reacting."}, {"member": "MoH2Cp2", "note": "No temperature can be given in rev-vdW-DF2, r²SCAN+rVV10, optB88-vdW and RPBE. As the precursor lands, a ligand already lets go of much of its hold on the metal, so its binding includes that, and its first barriers aren't those of the whole molecule. Whether a search finds such a form is partly chance, and can make similar precursors' binding differ by over 2 eV. The precursor's carbon has no sink in the model's main runs, so any that stays shuts the face, and limits the growth by assumption. A lack of deposition by the precursor alone, or a window's upper end, is therefore no sign that it's stable. In the other limit, if its carbon can also become graphite with no barrier, which may be too easy, the precursor alone first goes on depositing at 575 °C in rev-vdW-DF2. Only bare C atoms and chains become graphite, so any other fragments can jam the face, and delay that by over 100 K."}, {"member": "MoI4", "note": "Any metal from the precursor by itself grows at this compound face's rates, though it would soon cover the face, so such growth may be false. MoI3 leaves as fast as its vapour pressure in the model allows at 400 to 475 °C in rev-vdW-DF2; 425 to 575 °C in r²SCAN+rVV10; 425 to 500 °C in optB88-vdW. That rate is an upper bound, and the pressure can be several powers of ten off, so any etching, onset or end of growth there is unsure. In rev-vdW-DF2 MoI4's dose is over 10,000 times its vapour pressure at 50 to 75 °C, so it would probably just condense there. The model doesn't let it, so any growth there may be false.", "rev-vdW-DF2": 648.0, "r²SCAN+rVV10": 748.0, "optB88-vdW": 648.0, "RPBE": 573.0}, {"member": "MoO2Br2", "note": "None up to 923 K in rev-vdW-DF2, r²SCAN+rVV10, optB88-vdW and RPBE. MoO2Br or SiO leaves as fast as its vapour pressure in the model allows at 550 to 575 °C in rev-vdW-DF2; 500 and 575 °C in optB88-vdW; 425 °C in RPBE. That rate is an upper bound, and the pressure can be several powers of ten off, so any etching, onset or end of growth there is unsure."}, {"member": "MoO2Cl2", "note": "None up to 923 K in rev-vdW-DF2, r²SCAN+rVV10, optB88-vdW and RPBE. SiO leaves as fast as its vapour pressure in the model allows at 550 °C in rev-vdW-DF2; 425 °C in RPBE. That rate is an upper bound, and the pressure can be several powers of ten off, so any etching, onset or end of growth there is unsure."}, {"member": "MoOCl4", "note": "None up to 923 K in rev-vdW-DF2, r²SCAN+rVV10, optB88-vdW and RPBE."}], "agreement": {"margin": 25.0, "all methods but RPBE": {"on_each_member's_sign": {"agree": 5, "disagree": 0}, "on_each_pair's_order": {"agree": 9, "disagree": 0, "too_close_to_tell": 1}}, "all methods": {"on_each_member's_sign": {"agree": 5, "disagree": 0}, "on_each_pair's_order": {"agree": 9, "disagree": 0, "too_close_to_tell": 1}}, "rev-vdW-DF2 against optB88-vdW": {"on_each_member's_sign": {"agree": 5, "disagree": 0}, "on_each_pair's_order": {"agree": 9, "disagree": 0, "too_close_to_tell": 1}, "mean_difference": 5.0, "mean_absolute_difference_as_percent_of_the_mean_size": 0.8, "mean_absolute_difference_in_changes_between_members_as_percent_of_their_mean_size": 5.9}, "r²SCAN+rVV10 against optB88-vdW": {"on_each_member's_sign": {"agree": 3, "disagree": 0}, "on_each_pair's_order": {"agree": 2, "disagree": 0, "too_close_to_tell": 1}, "mean_difference": 58.3, "mean_absolute_difference_as_percent_of_the_mean_size": 10.8, "mean_absolute_difference_in_changes_between_members_as_percent_of_their_mean_size": 42.9}, "RPBE against optB88-vdW": {"on_each_member's_sign": {"agree": 2, "disagree": 0}, "on_each_pair's_order": {"agree": 1, "disagree": 0}, "mean_difference": -112.0, "mean_absolute_difference_as_percent_of_the_mean_size": 15.6}}}, {"quantity": "the lowest temperature at which one dose of the precursor by itself leaves a C atom a nm² in broken ligands, in K", "methods_and_checks": ["Our own mean-field simulations of thermal ALD on one face of the film, every 25 °C from 50 to 650 °C, with rate constants from plane-wave DFT: rev-vdW-DF2's structures and vibrations, and each functional's single points. Doses are 10 Pa of the precursor for 2 s and 100 Pa of each co-reactant for 10 s. optB88-vdW is close kin to rev-vdW-DF2, and RPBE has no dispersion, which can give a molecule a false barrier to landing. The model has only the film's own surface and buries free carbon only where a quantity says so, so it can miss the decomposition that ends a real window. It assumes that by-products never return, so that an uphill cycle can run, that a dose of Si or B limits itself, and that just one layer of a compound film can react in a cycle, and mixes freely. It also assumes that H and a co-reactant's own species don't crowd the precursor's, though in DFT's layers they do. Many windows rest on that, so a note gives rev-vdW-DF2's value with shared crowding where it differs. Each cycle has its own list of steps, whose choice can change a carbon-bearing precursor's growth hundreds of times, and decide whether there is any. A full layer can jam, since a step's products need their whole size in it, which can give a false lack of growth. Growth can be very sensitive to those sizes: making one residue 7% smaller cut one cycle's a hundredfold, and giving fragments that differ only in H their own sizes, in place of one, moved some onsets by over 200 K, in several functionals alike. Growth counts as the film's where it's near its composition, the precursor doesn't go on depositing with its residues, and no one foreign solid stays favoured, with over one atom a nm² of its foreign elements on the face, through all the doses (in unlimited growth, the precursor's) of the last cycle, or of most of the last ones where they swing. One usually is after some dose, so a real film may be impure. Growth doesn't count as self-limited where a longer dose of the precursor, or of a co-reactant with Al or Zn, was found to raise the deposit steeply, to several layers. All four functionals put every checked deposition from a halide, a carbonyl or RuO4 too far uphill, by about half of its enthalpy's mean size, so a lack of growth, or etching, may be false even where they agree. This model missed our pass mark against published processes (70% of each outcome right, and temperatures within 50 K, better than guessing their median and 75% in order). So did an earlier version, whose cases guided its changes. It ran at its own doses, on flat faces, and is fitted to no case, but wasn't built blind to any. Growth counted, self-limited or not, at any temperature that the paper tried, unless one foreign solid stayed favoured. The figures are rev-vdW-DF2's. Its new cases are too few for a pass. Of 6 processes that grew the metal, it grew it in 3, but all of those are just old cases with one more dose. In 6 that grew an oxide or a nitride, it grew no metal, but nothing else either. For 7 precursors, its temperatures of decomposition were a mean 219 K from the published ones (42% of the absolute temperature; +162 K with its sign), or 120 K (23%; +40 K) if their carbon can become graphite, against 85 K for guessing their median. Many of the published ones are only upper bounds, and one is disputed. On the old cases, which are no test of the changes, it grew the metal in 19 of the 24 that did (RPBE in 4, and rev-vdW-DF2 in 2 if every adsorbate crowds every other), and wrongly in 3 of the 11 that didn't. It was off by 78 K (16%; +58 K) in 18 lowest reported temperatures of growth, against 47 K for guessing, and by 267 K (50%; +255 K) in 8 of decomposition, or 126 K (24%; +37 K) with graphite, against 86 K. Temperatures outside 50 to 650 °C count as those ends, and without graphite 9 of the 15 precursors didn't decompose below 650 °C. Most of the processes that grew the metal burn the ligands of Ru, Rh or Ir, and none confirms the model's growth from a chloride, or of a silicide or an aluminide. The model also missed our pass mark on published processes for Co, Cu, Ni, Pt, W and four nitrides, with no silicide or aluminide among them. They were listed beforehand, but the model was then changed after runs on closely related cycles, and a few weren't calculated. In rev-vdW-DF2 it grew the metal in 13 of 15 that did (7 if every adsorbate crowds every other, and 4 in RPBE), though two of those were only a Cu precursor's own decomposition. The count stayed at 13 until more of nitrogen's steps were added, which made it 14, but that came after these results had been seen, so the gain is no test. It grew the metal in just 2 of 12 more that had been set aside as poorer tests. It grew a conducting nitride in 2 of 10 that did, and only from 450 °C. Of 28 that gave an oxide, another nitride or nothing, it wrongly grew the conductor in 11 (4 with that crowding), and nothing in 14. With O₂ or O₃ as the only co-reactant, all 12 processes of Co, Cu, Ni and W really gave oxides, but it gave the metal in 7. It was off by a mean 122 K (23% of the absolute temperature; +89 K with its sign) in 11 lowest reported temperatures of growth, most of all on the nitrides, against 79 K for guessing their median. In 11 temperatures of decomposition, many only bounds and none on Cu or Ni, it was off by 264 K (51%; +264 K), or 135 K (26%; +84 K) with graphite, against 66 K. Those figures count as 650 °C the 2 that didn't grow below that, and the 7 that didn't decompose (1 with graphite)."], "members": [{"member": "Mo((CH3)3CN)2(N(CH3)2)2", "note": "None up to 923 K in RPBE. Perhaps lower in rev-vdW-DF2, r²SCAN+rVV10 and optB88-vdW. Any metal from the precursor by itself grows at this compound face's rates, though it would soon cover the face, so such growth may be false. The precursor's carbon has no sink in the model's main runs, so any that stays shuts the face, and limits the growth by assumption. A lack of deposition by the precursor alone, or a window's upper end, is therefore no sign that it's stable. In the other limit, if its carbon can also become graphite with no barrier, which may be too easy, the precursor alone first goes on depositing at 400 °C in rev-vdW-DF2. Only bare C atoms and chains become graphite, so any other fragments can jam the face, and delay that by over 100 K. Near or below the simulated amounts of N*, DFT's layers rebuild the face or react, so their saturation is unsure, and a real face may go on reacting.", "rev-vdW-DF2": 323.0, "r²SCAN+rVV10": 323.0, "optB88-vdW": 323.0}, {"member": "Mo(C6H6)2", "note": "None up to 923 K in RPBE. Perhaps lower in rev-vdW-DF2, r²SCAN+rVV10 and optB88-vdW. The precursor's carbon has no sink in the model's main runs, so any that stays shuts the face, and limits the growth by assumption. A lack of deposition by the precursor alone, or a window's upper end, is therefore no sign that it's stable. In the other limit, if its carbon can also become graphite with no barrier, which may be too easy, the precursor alone first goes on depositing at 475 °C in rev-vdW-DF2. Only bare C atoms and chains become graphite, so any other fragments can jam the face, and delay that by over 100 K.", "rev-vdW-DF2": 323.0, "r²SCAN+rVV10": 323.0, "optB88-vdW": 323.0}, {"member": "Mo(CO)6", "note": "None up to 923 K in RPBE. Any metal from the precursor by itself grows at this compound face's rates, though it would soon cover the face, so such growth may be false. The precursor's carbon has no sink in the model's main runs, so any that stays shuts the face, and limits the growth by assumption. A lack of deposition by the precursor alone, or a window's upper end, is therefore no sign that it's stable. Only bare C atoms and chains become graphite, so any other fragments can jam the face, and delay that by over 100 K.", "rev-vdW-DF2": 748.0, "r²SCAN+rVV10": 748.0, "optB88-vdW": 748.0}, {"member": "Mo(N(CH3)2)4", "note": "None up to 923 K in RPBE. Perhaps lower in rev-vdW-DF2, r²SCAN+rVV10 and optB88-vdW. Any metal from the precursor by itself grows at this compound face's rates, though it would soon cover the face, so such growth may be false. The precursor's carbon has no sink in the model's main runs, so any that stays shuts the face, and limits the growth by assumption. A lack of deposition by the precursor alone, or a window's upper end, is therefore no sign that it's stable. Only bare C atoms and chains become graphite, so any other fragments can jam the face, and delay that by over 100 K.", "rev-vdW-DF2": 323.0, "r²SCAN+rVV10": 323.0, "optB88-vdW": 323.0}, {"member": "MoH2Cp2", "note": "Perhaps lower in rev-vdW-DF2, r²SCAN+rVV10, optB88-vdW and RPBE. As the precursor lands, a ligand already lets go of much of its hold on the metal, so its binding includes that, and its first barriers aren't those of the whole molecule. Whether a search finds such a form is partly chance, and can make similar precursors' binding differ by over 2 eV. The precursor's carbon has no sink in the model's main runs, so any that stays shuts the face, and limits the growth by assumption. A lack of deposition by the precursor alone, or a window's upper end, is therefore no sign that it's stable. In the other limit, if its carbon can also become graphite with no barrier, which may be too easy, the precursor alone first goes on depositing at 575 °C in rev-vdW-DF2. Only bare C atoms and chains become graphite, so any other fragments can jam the face, and delay that by over 100 K.", "rev-vdW-DF2": 323.0, "r²SCAN+rVV10": 323.0, "optB88-vdW": 323.0, "RPBE": 323.0}], "agreement": {"margin": 25.0, "all methods but RPBE": {"on_each_member's_sign": {"agree": 5, "disagree": 0}, "on_each_pair's_order": {"agree": 4, "disagree": 0, "too_close_to_tell": 6}}, "all methods": {"on_each_member's_sign": {"agree": 5, "disagree": 0}, "on_each_pair's_order": {"agree": 4, "disagree": 0, "too_close_to_tell": 6}}, "r²SCAN+rVV10 against rev-vdW-DF2": {"on_each_member's_sign": {"agree": 5, "disagree": 0}, "on_each_pair's_order": {"agree": 4, "disagree": 0, "too_close_to_tell": 6}, "mean_difference": 0.0, "mean_absolute_difference_as_percent_of_the_mean_size": 0.0, "mean_absolute_difference_in_changes_between_members_as_percent_of_their_mean_size": 0.0}, "optB88-vdW against rev-vdW-DF2": {"on_each_member's_sign": {"agree": 5, "disagree": 0}, "on_each_pair's_order": {"agree": 4, "disagree": 0, "too_close_to_tell": 6}, "mean_difference": 0.0, "mean_absolute_difference_as_percent_of_the_mean_size": 0.0, "mean_absolute_difference_in_changes_between_members_as_percent_of_their_mean_size": 0.0}}}, {"quantity": "the lowest temperature at which the precursor by itself goes on depositing if its carbon can also become graphite with no barrier, in K", "methods_and_checks": ["Our own mean-field simulations of thermal ALD on one face of the film, every 25 °C from 50 to 650 °C, with rate constants from plane-wave DFT: rev-vdW-DF2's structures and vibrations, and each functional's single points. Doses are 10 Pa of the precursor for 2 s and 100 Pa of each co-reactant for 10 s. optB88-vdW is close kin to rev-vdW-DF2, and RPBE has no dispersion, which can give a molecule a false barrier to landing. The model has only the film's own surface and buries free carbon only where a quantity says so, so it can miss the decomposition that ends a real window. It assumes that by-products never return, so that an uphill cycle can run, that a dose of Si or B limits itself, and that just one layer of a compound film can react in a cycle, and mixes freely. It also assumes that H and a co-reactant's own species don't crowd the precursor's, though in DFT's layers they do. Many windows rest on that, so a note gives rev-vdW-DF2's value with shared crowding where it differs. Each cycle has its own list of steps, whose choice can change a carbon-bearing precursor's growth hundreds of times, and decide whether there is any. A full layer can jam, since a step's products need their whole size in it, which can give a false lack of growth. Growth can be very sensitive to those sizes: making one residue 7% smaller cut one cycle's a hundredfold, and giving fragments that differ only in H their own sizes, in place of one, moved some onsets by over 200 K, in several functionals alike. Growth counts as the film's where it's near its composition, the precursor doesn't go on depositing with its residues, and no one foreign solid stays favoured, with over one atom a nm² of its foreign elements on the face, through all the doses (in unlimited growth, the precursor's) of the last cycle, or of most of the last ones where they swing. One usually is after some dose, so a real film may be impure. Growth doesn't count as self-limited where a longer dose of the precursor, or of a co-reactant with Al or Zn, was found to raise the deposit steeply, to several layers. All four functionals put every checked deposition from a halide, a carbonyl or RuO4 too far uphill, by about half of its enthalpy's mean size, so a lack of growth, or etching, may be false even where they agree. This model missed our pass mark against published processes (70% of each outcome right, and temperatures within 50 K, better than guessing their median and 75% in order). So did an earlier version, whose cases guided its changes. It ran at its own doses, on flat faces, and is fitted to no case, but wasn't built blind to any. Growth counted, self-limited or not, at any temperature that the paper tried, unless one foreign solid stayed favoured. The figures are rev-vdW-DF2's. Its new cases are too few for a pass. Of 6 processes that grew the metal, it grew it in 3, but all of those are just old cases with one more dose. In 6 that grew an oxide or a nitride, it grew no metal, but nothing else either. For 7 precursors, its temperatures of decomposition were a mean 219 K from the published ones (42% of the absolute temperature; +162 K with its sign), or 120 K (23%; +40 K) if their carbon can become graphite, against 85 K for guessing their median. Many of the published ones are only upper bounds, and one is disputed. On the old cases, which are no test of the changes, it grew the metal in 19 of the 24 that did (RPBE in 4, and rev-vdW-DF2 in 2 if every adsorbate crowds every other), and wrongly in 3 of the 11 that didn't. It was off by 78 K (16%; +58 K) in 18 lowest reported temperatures of growth, against 47 K for guessing, and by 267 K (50%; +255 K) in 8 of decomposition, or 126 K (24%; +37 K) with graphite, against 86 K. Temperatures outside 50 to 650 °C count as those ends, and without graphite 9 of the 15 precursors didn't decompose below 650 °C. Most of the processes that grew the metal burn the ligands of Ru, Rh or Ir, and none confirms the model's growth from a chloride, or of a silicide or an aluminide. The model also missed our pass mark on published processes for Co, Cu, Ni, Pt, W and four nitrides, with no silicide or aluminide among them. They were listed beforehand, but the model was then changed after runs on closely related cycles, and a few weren't calculated. In rev-vdW-DF2 it grew the metal in 13 of 15 that did (7 if every adsorbate crowds every other, and 4 in RPBE), though two of those were only a Cu precursor's own decomposition. The count stayed at 13 until more of nitrogen's steps were added, which made it 14, but that came after these results had been seen, so the gain is no test. It grew the metal in just 2 of 12 more that had been set aside as poorer tests. It grew a conducting nitride in 2 of 10 that did, and only from 450 °C. Of 28 that gave an oxide, another nitride or nothing, it wrongly grew the conductor in 11 (4 with that crowding), and nothing in 14. With O₂ or O₃ as the only co-reactant, all 12 processes of Co, Cu, Ni and W really gave oxides, but it gave the metal in 7. It was off by a mean 122 K (23% of the absolute temperature; +89 K with its sign) in 11 lowest reported temperatures of growth, most of all on the nitrides, against 79 K for guessing their median. In 11 temperatures of decomposition, many only bounds and none on Cu or Ni, it was off by 264 K (51%; +264 K), or 135 K (26%; +84 K) with graphite, against 66 K. Those figures count as 650 °C the 2 that didn't grow below that, and the 7 that didn't decompose (1 with graphite)."], "members": [{"member": "Mo((CH3)3CN)2(N(CH3)2)2", "note": "No temperature can be given in RPBE. Any metal from the precursor by itself grows at this compound face's rates, though it would soon cover the face, so such growth may be false. The precursor's carbon has no sink in the model's main runs, so any that stays shuts the face, and limits the growth by assumption. A lack of deposition by the precursor alone, or a window's upper end, is therefore no sign that it's stable. In the other limit, if its carbon can also become graphite with no barrier, which may be too easy, the precursor alone first goes on depositing at 400 °C in rev-vdW-DF2. Only bare C atoms and chains become graphite, so any other fragments can jam the face, and delay that by over 100 K. Near or below the simulated amounts of N*, DFT's layers rebuild the face or react, so their saturation is unsure, and a real face may go on reacting.", "rev-vdW-DF2": 673.0, "r²SCAN+rVV10": 873.0, "optB88-vdW": 673.0}, {"member": "Mo(C6H6)2", "note": "No temperature can be given in RPBE. With shared crowding, 723 K. The precursor's carbon has no sink in the model's main runs, so any that stays shuts the face, and limits the growth by assumption. A lack of deposition by the precursor alone, or a window's upper end, is therefore no sign that it's stable. In the other limit, if its carbon can also become graphite with no barrier, which may be too easy, the precursor alone first goes on depositing at 475 °C in rev-vdW-DF2. Only bare C atoms and chains become graphite, so any other fragments can jam the face, and delay that by over 100 K.", "rev-vdW-DF2": 748.0, "r²SCAN+rVV10": 823.0, "optB88-vdW": 748.0}, {"member": "Mo(CO)6", "note": "No temperature can be given in RPBE. Any metal from the precursor by itself grows at this compound face's rates, though it would soon cover the face, so such growth may be false. The precursor's carbon has no sink in the model's main runs, so any that stays shuts the face, and limits the growth by assumption. A lack of deposition by the precursor alone, or a window's upper end, is therefore no sign that it's stable. Only bare C atoms and chains become graphite, so any other fragments can jam the face, and delay that by over 100 K.", "rev-vdW-DF2": 498.0, "r²SCAN+rVV10": 523.0, "optB88-vdW": 498.0}, {"member": "Mo(N(CH3)2)4", "note": "No temperature can be given in RPBE. Any metal from the precursor by itself grows at this compound face's rates, though it would soon cover the face, so such growth may be false. The precursor's carbon has no sink in the model's main runs, so any that stays shuts the face, and limits the growth by assumption. A lack of deposition by the precursor alone, or a window's upper end, is therefore no sign that it's stable. Only bare C atoms and chains become graphite, so any other fragments can jam the face, and delay that by over 100 K.", "rev-vdW-DF2": 498.0, "r²SCAN+rVV10": 523.0, "optB88-vdW": 473.0}, {"member": "MoH2Cp2", "note": "No temperature can be given in r²SCAN+rVV10. As the precursor lands, a ligand already lets go of much of its hold on the metal, so its binding includes that, and its first barriers aren't those of the whole molecule. Whether a search finds such a form is partly chance, and can make similar precursors' binding differ by over 2 eV. The precursor's carbon has no sink in the model's main runs, so any that stays shuts the face, and limits the growth by assumption. A lack of deposition by the precursor alone, or a window's upper end, is therefore no sign that it's stable. In the other limit, if its carbon can also become graphite with no barrier, which may be too easy, the precursor alone first goes on depositing at 575 °C in rev-vdW-DF2. Only bare C atoms and chains become graphite, so any other fragments can jam the face, and delay that by over 100 K.", "rev-vdW-DF2": 848.0, "optB88-vdW": 873.0, "RPBE": 823.0}], "agreement": {"margin": 25.0, "all methods but RPBE": {"on_each_member's_sign": {"agree": 5, "disagree": 0}, "on_each_pair's_order": {"agree": 8, "disagree": 1, "too_close_to_tell": 1}}, "all methods": {"on_each_member's_sign": {"agree": 5, "disagree": 0}, "on_each_pair's_order": {"agree": 8, "disagree": 1, "too_close_to_tell": 1}}, "optB88-vdW against rev-vdW-DF2": {"on_each_member's_sign": {"agree": 5, "disagree": 0}, "on_each_pair's_order": {"agree": 9, "disagree": 0, "too_close_to_tell": 1}, "mean_difference": 0.0, "mean_absolute_difference_as_percent_of_the_mean_size": 1.5, "mean_absolute_difference_in_changes_between_members_as_percent_of_their_mean_size": 10.5}, "r²SCAN+rVV10 against rev-vdW-DF2": {"on_each_member's_sign": {"agree": 4, "disagree": 0}, "on_each_pair's_order": {"agree": 4, "disagree": 1, "too_close_to_tell": 1}, "mean_difference": 81.2, "mean_absolute_difference_as_percent_of_the_mean_size": 13.4, "mean_absolute_difference_in_changes_between_members_as_percent_of_their_mean_size": 62.2}}}, {"quantity": "the width of the film's window of self-limited growth up to 400 °C, in K (25 for each temperature in it)", "methods_and_checks": ["Our own mean-field simulations of thermal ALD on one face of the film, every 25 °C from 50 to 650 °C, with rate constants from plane-wave DFT: rev-vdW-DF2's structures and vibrations, and each functional's single points. Doses are 10 Pa of the precursor for 2 s and 100 Pa of each co-reactant for 10 s. optB88-vdW is close kin to rev-vdW-DF2, and RPBE has no dispersion, which can give a molecule a false barrier to landing. The model has only the film's own surface and buries free carbon only where a quantity says so, so it can miss the decomposition that ends a real window. It assumes that by-products never return, so that an uphill cycle can run, that a dose of Si or B limits itself, and that just one layer of a compound film can react in a cycle, and mixes freely. It also assumes that H and a co-reactant's own species don't crowd the precursor's, though in DFT's layers they do. Many windows rest on that, so a note gives rev-vdW-DF2's value with shared crowding where it differs. Each cycle has its own list of steps, whose choice can change a carbon-bearing precursor's growth hundreds of times, and decide whether there is any. A full layer can jam, since a step's products need their whole size in it, which can give a false lack of growth. Growth can be very sensitive to those sizes: making one residue 7% smaller cut one cycle's a hundredfold, and giving fragments that differ only in H their own sizes, in place of one, moved some onsets by over 200 K, in several functionals alike. Growth counts as the film's where it's near its composition, the precursor doesn't go on depositing with its residues, and no one foreign solid stays favoured, with over one atom a nm² of its foreign elements on the face, through all the doses (in unlimited growth, the precursor's) of the last cycle, or of most of the last ones where they swing. One usually is after some dose, so a real film may be impure. Growth doesn't count as self-limited where a longer dose of the precursor, or of a co-reactant with Al or Zn, was found to raise the deposit steeply, to several layers. All four functionals put every checked deposition from a halide, a carbonyl or RuO4 too far uphill, by about half of its enthalpy's mean size, so a lack of growth, or etching, may be false even where they agree. This model missed our pass mark against published processes (70% of each outcome right, and temperatures within 50 K, better than guessing their median and 75% in order). So did an earlier version, whose cases guided its changes. It ran at its own doses, on flat faces, and is fitted to no case, but wasn't built blind to any. Growth counted, self-limited or not, at any temperature that the paper tried, unless one foreign solid stayed favoured. The figures are rev-vdW-DF2's. Its new cases are too few for a pass. Of 6 processes that grew the metal, it grew it in 3, but all of those are just old cases with one more dose. In 6 that grew an oxide or a nitride, it grew no metal, but nothing else either. For 7 precursors, its temperatures of decomposition were a mean 219 K from the published ones (42% of the absolute temperature; +162 K with its sign), or 120 K (23%; +40 K) if their carbon can become graphite, against 85 K for guessing their median. Many of the published ones are only upper bounds, and one is disputed. On the old cases, which are no test of the changes, it grew the metal in 19 of the 24 that did (RPBE in 4, and rev-vdW-DF2 in 2 if every adsorbate crowds every other), and wrongly in 3 of the 11 that didn't. It was off by 78 K (16%; +58 K) in 18 lowest reported temperatures of growth, against 47 K for guessing, and by 267 K (50%; +255 K) in 8 of decomposition, or 126 K (24%; +37 K) with graphite, against 86 K. Temperatures outside 50 to 650 °C count as those ends, and without graphite 9 of the 15 precursors didn't decompose below 650 °C. Most of the processes that grew the metal burn the ligands of Ru, Rh or Ir, and none confirms the model's growth from a chloride, or of a silicide or an aluminide. The model also missed our pass mark on published processes for Co, Cu, Ni, Pt, W and four nitrides, with no silicide or aluminide among them. They were listed beforehand, but the model was then changed after runs on closely related cycles, and a few weren't calculated. In rev-vdW-DF2 it grew the metal in 13 of 15 that did (7 if every adsorbate crowds every other, and 4 in RPBE), though two of those were only a Cu precursor's own decomposition. The count stayed at 13 until more of nitrogen's steps were added, which made it 14, but that came after these results had been seen, so the gain is no test. It grew the metal in just 2 of 12 more that had been set aside as poorer tests. It grew a conducting nitride in 2 of 10 that did, and only from 450 °C. Of 28 that gave an oxide, another nitride or nothing, it wrongly grew the conductor in 11 (4 with that crowding), and nothing in 14. With O₂ or O₃ as the only co-reactant, all 12 processes of Co, Cu, Ni and W really gave oxides, but it gave the metal in 7. It was off by a mean 122 K (23% of the absolute temperature; +89 K with its sign) in 11 lowest reported temperatures of growth, most of all on the nitrides, against 79 K for guessing their median. In 11 temperatures of decomposition, many only bounds and none on Cu or Ni, it was off by 264 K (51%; +264 K), or 135 K (26%; +84 K) with graphite, against 66 K. Those figures count as 650 °C the 2 that didn't grow below that, and the 7 that didn't decompose (1 with graphite)."], "members": [{"member": "Mo((CH3)3CN)2(N(CH3)2)2", "note": "Any metal from the precursor by itself grows at this compound face's rates, though it would soon cover the face, so such growth may be false. The precursor's carbon has no sink in the model's main runs, so any that stays shuts the face, and limits the growth by assumption. A lack of deposition by the precursor alone, or a window's upper end, is therefore no sign that it's stable. In the other limit, if its carbon can also become graphite with no barrier, which may be too easy, the precursor alone first goes on depositing at 400 °C in rev-vdW-DF2. Only bare C atoms and chains become graphite, so any other fragments can jam the face, and delay that by over 100 K. Near or below the simulated amounts of N*, DFT's layers rebuild the face or react, so their saturation is unsure, and a real face may go on reacting.", "rev-vdW-DF2": 0.0, "r²SCAN+rVV10": 0.0, "optB88-vdW": 0.0, "RPBE": 0.0}, {"member": "Mo(C6H6)2", "note": "The precursor's carbon has no sink in the model's main runs, so any that stays shuts the face, and limits the growth by assumption. A lack of deposition by the precursor alone, or a window's upper end, is therefore no sign that it's stable. In the other limit, if its carbon can also become graphite with no barrier, which may be too easy, the precursor alone first goes on depositing at 475 °C in rev-vdW-DF2. Only bare C atoms and chains become graphite, so any other fragments can jam the face, and delay that by over 100 K.", "rev-vdW-DF2": 0.0, "r²SCAN+rVV10": 0.0, "optB88-vdW": 0.0, "RPBE": 0.0}, {"member": "Mo(CO)6", "note": "Any metal from the precursor by itself grows at this compound face's rates, though it would soon cover the face, so such growth may be false. The precursor's carbon has no sink in the model's main runs, so any that stays shuts the face, and limits the growth by assumption. A lack of deposition by the precursor alone, or a window's upper end, is therefore no sign that it's stable. Only bare C atoms and chains become graphite, so any other fragments can jam the face, and delay that by over 100 K. Growth counts as self-limited at 400 °C in r²SCAN+rVV10, though it's unlimited at a lower temperature. Only thresholds tell the two apart, so it may still rise in step with the dose. In rev-vdW-DF2 at 400 °C a dose converts or removes nearly all of the main solid in the one layer within reach, so with a deeper reach it might go on.", "rev-vdW-DF2": 0.0, "r²SCAN+rVV10": 0.0, "optB88-vdW": 0.0, "RPBE": 0.0}, {"member": "Mo(N(CH3)2)4", "note": "Any metal from the precursor by itself grows at this compound face's rates, though it would soon cover the face, so such growth may be false. The precursor's carbon has no sink in the model's main runs, so any that stays shuts the face, and limits the growth by assumption. A lack of deposition by the precursor alone, or a window's upper end, is therefore no sign that it's stable. Only bare C atoms and chains become graphite, so any other fragments can jam the face, and delay that by over 100 K. Only thresholds tell the two apart, so it may still rise in step with the dose.", "rev-vdW-DF2": 0.0, "r²SCAN+rVV10": 0.0, "optB88-vdW": 0.0, "RPBE": 0.0}, {"member": "Mo(PF3)6", "rev-vdW-DF2": 0.0, "r²SCAN+rVV10": 0.0, "optB88-vdW": 0.0, "RPBE": 0.0}, {"member": "MoBr4", "note": "With shared crowding, 50 K. Any metal from the precursor by itself grows at this compound face's rates, though it would soon cover the face, so such growth may be false. MoBr3 leaves as fast as its vapour pressure in the model allows at 400 to 450 and 500 °C in r²SCAN+rVV10; 375 to 425 °C in optB88-vdW. That rate is an upper bound, and the pressure can be several powers of ten off, so any etching, onset or end of growth there is unsure. At 375 °C in optB88-vdW the cycles don't settle, but swing, and their mean is given. Such swings need the model's uniform layer, and may not be real. Whether the film grows up to 400 °C in rev-vdW-DF2 is reversed if a metal atom can join or leave the film with one halogen, as at a kink.", "rev-vdW-DF2": 0.0, "r²SCAN+rVV10": 0.0}, {"member": "MoCl4", "note": "With shared crowding, 175 K. That rate is an upper bound, and the pressure can be several powers of ten off, so any etching, onset or end of growth there is unsure."}, {"member": "MoCl5", "note": "The model keeps such atoms on top, for another dose to remove, so a real film may be less pure, or that solid. MoCl4 leaves as fast as its vapour pressure in the model allows at 50 to 75 °C in optB88-vdW. That rate is an upper bound, and the pressure can be several powers of ten off, so any etching, onset or end of growth there is unsure. Up to 400 °C the film is etched as MoCl4 in only some functionals (375 to 400 °C in RPBE), so that may be their error. In rev-vdW-DF2 at 100 to 400 °C a dose converts or removes nearly all of the main solid in the one layer within reach, so with a deeper reach it might go on.", "r²SCAN+rVV10": 0.0, "optB88-vdW": 175.0, "RPBE": 0.0}, {"member": "MoF5", "note": "Any metal from the precursor by itself grows at this compound face's rates, though it would soon cover the face, so such growth may be false. That rate is an upper bound, and the pressure can be several powers of ten off, so any etching, onset or end of growth there is unsure. At 100 °C in rev-vdW-DF2 the cycles don't settle, but swing, and their mean is given. Such swings need the model's uniform layer, and may not be real. In rev-vdW-DF2 at 175 to 400 °C a dose converts or removes nearly all of the main solid in the one layer within reach, so with a deeper reach it might go on.", "RPBE": 175.0}, {"member": "MoF6", "note": "With shared crowding, 250 K. At 250 °C rev-vdW-DF2 favours solid MoF3 after MoF6, by 0.34 eV an atom. The model keeps such atoms on top, for another dose to remove, so a real film may be less pure, or that solid. That rate is an upper bound, and the pressure can be several powers of ten off, so any etching, onset or end of growth there is unsure. Near or below the simulated amounts of F*, DFT's layers rebuild the face or react, so their saturation is unsure, and a real face may go on reacting.", "r²SCAN+rVV10": 175.0}, {"member": "MoH2Cp2", "note": "As the precursor lands, a ligand already lets go of much of its hold on the metal, so its binding includes that, and its first barriers aren't those of the whole molecule. Whether a search finds such a form is partly chance, and can make similar precursors' binding differ by over 2 eV. The precursor's carbon has no sink in the model's main runs, so any that stays shuts the face, and limits the growth by assumption. A lack of deposition by the precursor alone, or a window's upper end, is therefore no sign that it's stable. In the other limit, if its carbon can also become graphite with no barrier, which may be too easy, the precursor alone first goes on depositing at 575 °C in rev-vdW-DF2. Only bare C atoms and chains become graphite, so any other fragments can jam the face, and delay that by over 100 K.", "rev-vdW-DF2": 0.0, "r²SCAN+rVV10": 0.0, "optB88-vdW": 0.0, "RPBE": 0.0}, {"member": "MoI4", "note": "Any metal from the precursor by itself grows at this compound face's rates, though it would soon cover the face, so such growth may be false. MoI3 leaves as fast as its vapour pressure in the model allows at 400 to 475 °C in rev-vdW-DF2; 425 to 575 °C in r²SCAN+rVV10; 425 to 500 °C in optB88-vdW. That rate is an upper bound, and the pressure can be several powers of ten off, so any etching, onset or end of growth there is unsure. In rev-vdW-DF2 MoI4's dose is over 10,000 times its vapour pressure at 50 to 75 °C, so it would probably just condense there. The model doesn't let it, so any growth there may be false.", "rev-vdW-DF2": 0.0, "r²SCAN+rVV10": 0.0}, {"member": "MoO2Br2", "note": "MoO2Br or SiO leaves as fast as its vapour pressure in the model allows at 550 to 650 °C in rev-vdW-DF2; 500 and 550 to 650 °C in optB88-vdW; 425 to 550 °C in RPBE. That rate is an upper bound, and the pressure can be several powers of ten off, so any etching, onset or end of growth there is unsure.", "rev-vdW-DF2": 0.0, "r²SCAN+rVV10": 0.0, "optB88-vdW": 0.0, "RPBE": 0.0}, {"member": "MoO2Cl2", "note": "SiO leaves as fast as its vapour pressure in the model allows at 550 to 650 °C in rev-vdW-DF2; 550 to 650 °C in optB88-vdW; 425 to 550 °C in RPBE. That rate is an upper bound, and the pressure can be several powers of ten off, so any etching, onset or end of growth there is unsure. At 400 °C in RPBE the cycles don't settle, but swing, and their mean is given. Such swings need the model's uniform layer, and may not be real.", "rev-vdW-DF2": 0.0, "r²SCAN+rVV10": 0.0, "optB88-vdW": 0.0, "RPBE": 0.0}, {"member": "MoOCl4", "note": "MoOCl3 or SiO leaves as fast as its vapour pressure in the model allows at 550 to 650 °C in rev-vdW-DF2; 50 and 550 to 650 °C in optB88-vdW; 425 to 525 °C in RPBE. That rate is an upper bound, and the pressure can be several powers of ten off, so any etching, onset or end of growth there is unsure.", "rev-vdW-DF2": 0.0, "r²SCAN+rVV10": 0.0, "optB88-vdW": 0.0, "RPBE": 0.0}]}]}